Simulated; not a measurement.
{"series": "Co clusters on monolayer MoSe₂", "what_changes": "the number of atoms", "about": "These values are gathered from the members' own records, and the series may have further members that aren't given here. A pair of members is compared in the methods that have both. The methods disagree on it if two put it in opposite orders, each by more than any stated margin, and it's otherwise too close to tell if one is within that margin. Signs are counted likewise. A percentage is null where the mean size is within the margin. Agreement between methods doesn't show that they're right.", "quantities": [{"quantity": "heaped less flat, for the whole cluster (positive if flat is lower), in eV", "methods_and_checks": ["Slab DFT in our DFT code, on the lowest flat and heaped clusters that a search with learned potentials and DFT found. Each semilocal method relaxed those, and any hybrid's or VASP's values are single points. A positive binding is a gain. One that breaks or much stretches a bond of the slab counts as reacted, and is used only where no other was found, or where most clusters react. A cluster is heaped if an atom sits on top of others, or stands over 1.2 Å above one and clearly further from the slab, so an upright one counts. Any other is called flat, and can be tilted, puckered or even three-dimensional. Either may be a saddle. This method missed our own marks against measurements. In r²SCAN+rVV10, dimers' binding on metals had a median error of 47% (0.09 eV; always guessing the measured median gives 34%), too strong in 6 of 14, with the right sign in 10 of 11 changes over 0.1 eV. Lone atoms' binding, nearly all on metals, had a median error of 26% (0.53 eV; always guessing the measured median gives 15%), too strong in 21 of 26, with the right sign in 48 of 62 changes over 0.1 eV. Whether the flat cluster of six is the lower gave the observed wetting in 50 of 59 pairs, and wrongly said 'wets' in 9 and 'does not wet' in 0, while guessing that metals alone are wetted gets 50. No nitride, silica or passivated face was among these. The search can miss a form's lowest cluster, and the slab, its mesh or a sheet's cell can be too small. A search of twice the effort from another seed, on 25 random pairs whose surface mostly stays intact, ended over 0.1 eV lower for 8 of 129 structures and as much higher for 1 (by at most 1.2 eV, or 11% of that one's binding against free atoms). It found 6 forms that the first hadn't, and missed 3. With a denser mesh (and a metal one layer thicker) or a wider sheet, the binding per atom of 12 clusters of four against free atoms moved by at most 0.09 eV (2%). Heaped less flat moved by at most 0.11 eV (10% of its mean size), but for one case whose new search missed the lowest heap, by 2.0 eV."], "members": [{"member": "2 atoms", "note": "Its flat form's atoms differ in height by 1.8 Å, so that form isn't a level layer. A reacted structure lies 0.3 eV lower in r²SCAN+rVV10. Its own record lists doubts.", "r²SCAN+rVV10": 0.5, "PBEsol": 1.03, "rev-vdW-DF2": 0.66, "HSE06+D3(BJ)": -0.18}, {"member": "3 atoms", "note": "Its flat form's atoms differ in height by 1.0 Å, so that form isn't a level layer. A reacted structure lies 2.4 eV lower in r²SCAN+rVV10. Its own record lists doubts.", "r²SCAN+rVV10": -0.09, "PBEsol": 0.09, "rev-vdW-DF2": -0.11}, {"member": "4 atoms", "note": "A reacted structure lies 2.7 eV lower in r²SCAN+rVV10. Its own record lists doubts.", "r²SCAN+rVV10": -0.7, "PBEsol": -1.5, "rev-vdW-DF2": -1.03, "HSE06+D3(BJ)": 0.23}, {"member": "5 atoms", "note": "Its flat form's atoms differ in height by 1.1 Å, so that form isn't a level layer. A reacted structure lies 1.9 eV lower in r²SCAN+rVV10. Its own record lists doubts.", "r²SCAN+rVV10": -0.51, "PBEsol": -1.26, "rev-vdW-DF2": -1.06}, {"member": "6 atoms", "note": "Its flat form's atoms differ in height by 1.4 Å, so that form isn't a level layer. Its own record lists doubts.", "r²SCAN+rVV10": -0.75, "HSE06+D3(BJ)": -0.1}], "agreement": {"margin": 0.05, "all methods": {"on_each_member's_sign": {"agree": 2, "disagree": 3}, "on_each_pair's_order": {"agree": 4, "disagree": 2, "too_close_to_tell": 2}}, "PBEsol against r²SCAN+rVV10": {"on_each_member's_sign": {"agree": 3, "disagree": 1}, "on_each_pair's_order": {"agree": 6, "disagree": 0}, "mean_difference": -0.21, "mean_absolute_difference_as_percent_of_the_mean_size": 125.6, "mean_absolute_difference_in_changes_between_members_as_percent_of_their_mean_size": 122.4}, "rev-vdW-DF2 against r²SCAN+rVV10": {"on_each_member's_sign": {"agree": 4, "disagree": 0}, "on_each_pair's_order": {"agree": 5, "disagree": 0, "too_close_to_tell": 1}, "mean_difference": -0.185, "mean_absolute_difference_as_percent_of_the_mean_size": 58.9, "mean_absolute_difference_in_changes_between_members_as_percent_of_their_mean_size": 60.7}, "HSE06+D3(BJ) against r²SCAN+rVV10": {"on_each_member's_sign": {"agree": 1, "disagree": 2}, "on_each_pair's_order": {"agree": 0, "disagree": 2, "too_close_to_tell": 1}, "mean_difference": 0.3, "mean_absolute_difference_as_percent_of_the_mean_size": 115.9, "mean_absolute_difference_in_changes_between_members_as_percent_of_their_mean_size": 128.8}}}, {"quantity": "binding of the last atom, against a lone adatom, in eV", "methods_and_checks": ["Slab DFT in our DFT code, on the lowest flat and heaped clusters that a search with learned potentials and DFT found. Each semilocal method relaxed those, and any hybrid's or VASP's values are single points. A positive binding is a gain. One that breaks or much stretches a bond of the slab counts as reacted, and is used only where no other was found, or where most clusters react. A cluster is heaped if an atom sits on top of others, or stands over 1.2 Å above one and clearly further from the slab, so an upright one counts. Any other is called flat, and can be tilted, puckered or even three-dimensional. Either may be a saddle. This method missed our own marks against measurements. In r²SCAN+rVV10, dimers' binding on metals had a median error of 47% (0.09 eV; always guessing the measured median gives 34%), too strong in 6 of 14, with the right sign in 10 of 11 changes over 0.1 eV. Lone atoms' binding, nearly all on metals, had a median error of 26% (0.53 eV; always guessing the measured median gives 15%), too strong in 21 of 26, with the right sign in 48 of 62 changes over 0.1 eV. Whether the flat cluster of six is the lower gave the observed wetting in 50 of 59 pairs, and wrongly said 'wets' in 9 and 'does not wet' in 0, while guessing that metals alone are wetted gets 50. No nitride, silica or passivated face was among these. The search can miss a form's lowest cluster, and the slab, its mesh or a sheet's cell can be too small. A search of twice the effort from another seed, on 25 random pairs whose surface mostly stays intact, ended over 0.1 eV lower for 8 of 129 structures and as much higher for 1 (by at most 1.2 eV, or 11% of that one's binding against free atoms). It found 6 forms that the first hadn't, and missed 3. With a denser mesh (and a metal one layer thicker) or a wider sheet, the binding per atom of 12 clusters of four against free atoms moved by at most 0.09 eV (2%). Heaped less flat moved by at most 0.11 eV (10% of its mean size), but for one case whose new search missed the lowest heap, by 2.0 eV."], "members": [{"member": "2 atoms", "note": "Its flat form's atoms differ in height by 1.8 Å, so that form isn't a level layer. A reacted structure lies 0.3 eV lower in r²SCAN+rVV10. Its own record lists doubts.", "r²SCAN+rVV10": 0.66, "PBEsol": 0.66, "rev-vdW-DF2": 0.7, "HSE06+D3(BJ)": 0.51}, {"member": "3 atoms", "note": "Its flat form's atoms differ in height by 1.0 Å, so that form isn't a level layer. A reacted structure lies 2.4 eV lower in r²SCAN+rVV10. Its own record lists doubts.", "r²SCAN+rVV10": 0.65, "PBEsol": 0.55, "rev-vdW-DF2": 0.65}, {"member": "4 atoms", "note": "A reacted structure lies 2.7 eV lower in r²SCAN+rVV10. Its own record lists doubts.", "r²SCAN+rVV10": 1.26, "PBEsol": 1.28, "rev-vdW-DF2": 1.29}, {"member": "5 atoms", "note": "Its flat form's atoms differ in height by 1.1 Å, so that form isn't a level layer. A reacted structure lies 1.9 eV lower in r²SCAN+rVV10. Its own record lists doubts.", "r²SCAN+rVV10": 1.03, "PBEsol": 0.96, "rev-vdW-DF2": 1.05}, {"member": "6 atoms", "note": "Its flat form's atoms differ in height by 1.4 Å, so that form isn't a level layer. Its own record lists doubts.", "r²SCAN+rVV10": 1.58, "PBEsol": 1.33, "rev-vdW-DF2": 1.36}], "agreement": {"margin": 0.05, "all methods": {"on_each_member's_sign": {"agree": 5, "disagree": 0}, "on_each_pair's_order": {"agree": 8, "disagree": 0, "too_close_to_tell": 2}}, "PBEsol against r²SCAN+rVV10": {"on_each_member's_sign": {"agree": 5, "disagree": 0}, "on_each_pair's_order": {"agree": 8, "disagree": 0, "too_close_to_tell": 2}, "mean_difference": -0.08, "mean_absolute_difference_as_percent_of_the_mean_size": 8.5, "mean_absolute_difference_in_changes_between_members_as_percent_of_their_mean_size": 26.0}, "rev-vdW-DF2 against r²SCAN+rVV10": {"on_each_member's_sign": {"agree": 5, "disagree": 0}, "on_each_pair's_order": {"agree": 9, "disagree": 0, "too_close_to_tell": 1}, "mean_difference": -0.026, "mean_absolute_difference_as_percent_of_the_mean_size": 6.0, "mean_absolute_difference_in_changes_between_members_as_percent_of_their_mean_size": 22.4}}}, {"quantity": "energy per atom over the bulk metal, in eV", "methods_and_checks": ["Slab DFT in our DFT code, on the lowest flat and heaped clusters that a search with learned potentials and DFT found. Each semilocal method relaxed those, and any hybrid's or VASP's values are single points. A positive binding is a gain. One that breaks or much stretches a bond of the slab counts as reacted, and is used only where no other was found, or where most clusters react. A cluster is heaped if an atom sits on top of others, or stands over 1.2 Å above one and clearly further from the slab, so an upright one counts. Any other is called flat, and can be tilted, puckered or even three-dimensional. Either may be a saddle. This method missed our own marks against measurements. In r²SCAN+rVV10, dimers' binding on metals had a median error of 47% (0.09 eV; always guessing the measured median gives 34%), too strong in 6 of 14, with the right sign in 10 of 11 changes over 0.1 eV. Lone atoms' binding, nearly all on metals, had a median error of 26% (0.53 eV; always guessing the measured median gives 15%), too strong in 21 of 26, with the right sign in 48 of 62 changes over 0.1 eV. Whether the flat cluster of six is the lower gave the observed wetting in 50 of 59 pairs, and wrongly said 'wets' in 9 and 'does not wet' in 0, while guessing that metals alone are wetted gets 50. No nitride, silica or passivated face was among these. The search can miss a form's lowest cluster, and the slab, its mesh or a sheet's cell can be too small. A search of twice the effort from another seed, on 25 random pairs whose surface mostly stays intact, ended over 0.1 eV lower for 8 of 129 structures and as much higher for 1 (by at most 1.2 eV, or 11% of that one's binding against free atoms). It found 6 forms that the first hadn't, and missed 3. With a denser mesh (and a metal one layer thicker) or a wider sheet, the binding per atom of 12 clusters of four against free atoms moved by at most 0.09 eV (2%). Heaped less flat moved by at most 0.11 eV (10% of its mean size), but for one case whose new search missed the lowest heap, by 2.0 eV."], "members": [{"member": "2 atoms", "note": "Its flat form's atoms differ in height by 1.8 Å, so that form isn't a level layer. A reacted structure lies 0.3 eV lower in r²SCAN+rVV10. Its own record lists doubts.", "r²SCAN+rVV10": 2.57, "PBEsol": 2.55, "rev-vdW-DF2": 2.5}, {"member": "3 atoms", "note": "Its flat form's atoms differ in height by 1.0 Å, so that form isn't a level layer. A reacted structure lies 2.4 eV lower in r²SCAN+rVV10. Its own record lists doubts.", "r²SCAN+rVV10": 2.46, "PBEsol": 2.48, "rev-vdW-DF2": 2.39}, {"member": "4 atoms", "note": "A reacted structure lies 2.7 eV lower in r²SCAN+rVV10. Its own record lists doubts.", "r²SCAN+rVV10": 2.26, "PBEsol": 2.26, "rev-vdW-DF2": 2.18}, {"member": "5 atoms", "note": "Its flat form's atoms differ in height by 1.1 Å, so that form isn't a level layer. A reacted structure lies 1.9 eV lower in r²SCAN+rVV10. Its own record lists doubts.", "r²SCAN+rVV10": 2.18, "PBEsol": 2.19, "rev-vdW-DF2": 2.11}, {"member": "6 atoms", "note": "Its flat form's atoms differ in height by 1.4 Å, so that form isn't a level layer. Its own record lists doubts.", "r²SCAN+rVV10": 2.04, "PBEsol": 2.08, "rev-vdW-DF2": 2.0}], "agreement": {"margin": 0.04, "all methods": {"on_each_member's_sign": {"agree": 5, "disagree": 0}, "on_each_pair's_order": {"agree": 10, "disagree": 0}}, "PBEsol against r²SCAN+rVV10": {"on_each_member's_sign": {"agree": 5, "disagree": 0}, "on_each_pair's_order": {"agree": 10, "disagree": 0}, "mean_difference": 0.01, "mean_absolute_difference_as_percent_of_the_mean_size": 0.8, "mean_absolute_difference_in_changes_between_members_as_percent_of_their_mean_size": 10.4}, "rev-vdW-DF2 against r²SCAN+rVV10": {"on_each_member's_sign": {"agree": 5, "disagree": 0}, "on_each_pair's_order": {"agree": 10, "disagree": 0}, "mean_difference": -0.066, "mean_absolute_difference_as_percent_of_the_mean_size": 2.9, "mean_absolute_difference_in_changes_between_members_as_percent_of_their_mean_size": 6.0}}}]}